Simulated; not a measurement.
{"formula": "Nb2O3F3", "space_group": "R-3m", "property": "plasma frequency and Fermi velocity", "method": {"name": "r²SCAN", "program": "The DFT code and BoltzTraP2 26.3.1", "known_error": "In our tests on 28 metals, its plasma frequencies missed the measured ones by 13% in the median and were mostly too high, most of all in the magnets Fe and FeSn, at 1.7 and 2.6 times the measured."}, "notes": ["BoltzTraP2 interpolated the bands from 189 irreducible k-points. The sums over the Fermi surface are at 300 K, without spin–orbit coupling. The plasma frequency is Drude's, unscreened. All electrons are taken to have one mean free path λ, which isn't calculated. Correlations that make electrons heavier are left out."], "structure": {"cell": {"a": 5.608, "c": 13.742}, "sites": [["Nb", "6c", 0, 0, 0.2363], ["O", "9d", 0.5, 0, 0.5], ["F", "9e", 0.5, 0, 0]], "relaxed_in": "r²SCAN", "starting_structure": "a guess, made by putting other elements into another crystal's structure, and relaxing or resizing it with learned potentials"}, "values": {"plasma_frequency_eV": 3.43, "rms_fermi_velocity_1e5_m_per_s": 4.69, "resistivity_times_mean_free_path_1e-16_ohm_m2": 19.8, "lowest_plasma_frequency_eV": 2.82, "highest_plasma_frequency_eV": 3.7, "resistivity_times_mean_free_path_along_best_axis_1e-16_ohm_m2": 17.7, "resistivity_times_mean_free_path_along_worst_axis_1e-16_ohm_m2": 25.9}, "ground_state": {"method": "r²SCAN", "program": "dft", "energy_above_hull_meV_per_atom": 0, "magnetic_order": "none"}, "notes_on_the_results": {"notes": ["The plasma frequency is 3.70 eV in the ab plane and 2.82 along c, with a root mean square of 3.43. On their own k-mesh, these sums have 0.32 states per eV and atom at the Fermi level.", "The resistivity times λ is 17.7 × 10⁻¹⁶ Ω m² in the ab plane and 25.9 along c, with a harmonic mean of 19.8."]}, "run_times": {"this_property": ["r²SCAN single point with band energies, 2 runs (8 atoms, 7×7×7 k-mesh): 11 s (bands at 85 k-points) and 13 s (bands at 189 k-points) on 4 vCPUs (AMD EPYC).", "r²SCAN single point with band energies (8 atoms, 7×7×7 k-mesh, bands at 320 k-points): 8 s on 16 vCPUs (AMD EPYC).", "BoltzTraP2, band interpolation and Boltzmann transport, 2 runs (8 atoms, 3 bands): 3 s (85 irreducible k-points) and 3 s (189 irreducible k-points) on 4 vCPUs (Intel Xeon).", "Together these used 4.1 vCPU-minutes."]}}